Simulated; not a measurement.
{"property": "ideal strength in uniaxial strain", "host": "TaN", "host_structure": "WC-type", "load": "uniaxial strain normal to (1 0 -1 0)", "series": ["Ideal strengths of WC-type TaN", "The ideal strength of WC-type crystals in uniaxial strain normal to (1 0 -1 0)"], "definition": "The crystal is stretched along z, the normal to (1 0 -1 0), with that plane's lattice held, as in a film on a rigid substrate. Its atoms relax, and its planes may slide. The x axis is along [-1 2 -1 0]. The ideal strength is the first peak of the true stress against the engineering strain, along a path that keeps the cell's periodicity and the symmetry that the load leaves. It is an upper bound for a crystal with no defects, and real ones usually fail far below it.", "method": "r²SCAN, PBEsol and RPBE each relaxed the crystal and followed its own path, in VASP 6.6.1 (a patched build), in a cell of 2 atoms with 9,261 k-points and Methfessel–Paxton smearing of 0.2 eV. All values are from plane waves to 600 eV and the PAW datasets Ta_sv_GW and N_GW_new. Stresses were corrected for the basis's Pulay stress. An optimiser of ours relaxed whatever the load's symmetry leaves free, until what was left should change the stress by about 1% or 0.02 GPa, though a point, even the peak, can be some 6% high where the crystal is about to give way. The highest point was then nudged, within that symmetry, and relaxed again more tightly. A fall of under 2% or 0.12 GPa isn't counted as a peak. The peak is the highest calculated point, so its strain can be off by half a step, and its stress can be about 2% low. The runs had no spin, and at the highest stress a start from parallel moments found no lower state. r²SCAN's path was tested near its highest stress, and further back if it was unstable there. The test took the phonons by finite displacements (Phonopy), at the 16 wavevectors of a supercell of 32 atoms with 216 k-points, and long waves in every direction from the elastic constants under that stress. It misses instabilities at other wavevectors, and any that has healed by that strain. Wavevectors are in the conventional cell's reciprocal vectors. There is no spin–orbit coupling, zero-point motion or temperature.", "known_errors": "Values of this sort haven't been checked against measurements. In a sample of cases, a finer k-mesh with less smearing moved most peaks by under 1%, but several metals' by up to 7%. Where a curve pauses, the mesh can also decide whether that pause counts as the first peak, and so change the value severalfold. Single points in a second code, our DFT code, on the same structures gave most peak stresses within 2%, and all over 1 GPa within 6%. A metal's first slope is less certain than its peak. ", "peak_stress_GPa": {"r2SCAN": 65.0, "PBEsol": 65.2, "RPBE": 56.7}, "agreement": "The methods span 8.5 GPa, or 14% of their mean size.", "strain_at_the_peak_percent": {"r2SCAN": 18.0, "PBEsol": 18.0, "RPBE": 18.0}, "how_the_path_ends": {"r2SCAN, PBEsol and RPBE": "The stress passes through a smooth peak."}, "earlier_instability": "In r²SCAN no tested phonon or long wave is clearly unstable at a strain of 18.0%, where the stress is 100% of its highest.", "peak_stress_over_modulus_under_this_load_r2SCAN": 0.096, "unstrained_crystal": {"space_group": "P-6m2 (187)", "conventional_cell_to_which_the_indices_refer": {"r2SCAN": {"a_ang": 2.936, "c_ang": 2.885, "gamma": 120.0}, "PBEsol": {"a_ang": 2.925, "c_ang": 2.872, "gamma": 120.0}, "RPBE": {"a_ang": 2.964, "c_ang": 2.913, "gamma": 120.0}}, "modulus_under_this_load_from_the_elastic_constants_r2SCAN_GPa": 677, "the_same_from_a_parabola_through_the_path's_first_three_points_r2SCAN_GPa": 671, "structure_r2SCAN": {"cell_ang": [[-1.468, 0.0, 2.543], [2.936, 0.0, 0.0], [0.0, 2.885, 0.0]], "atoms_ang": ["Ta 0.000 0.000 0.000", "N 1.468 1.442 0.848"]}}, "path_r2SCAN": {"columns": ["strain_percent", "stress_GPa", "energy_meV_per_atom", "volume_change_percent", "the_Ta–N_bond_that_stretches_most_ang"], "rows": ["0.0 | -0.01 | 0.0 | 0.0 | 2.226", "1.2 | 7.81 | 3.2 | 1.2 | 2.241", "3.0 | 18.7 | 19.2 | 3.0 | 2.263", "6.0 | 34.4 | 73.2 | 6.0 | 2.306", "9.0 | 46.9 | 155.6 | 9.0 | 2.355", "12.0 | 56.2 | 260.1 | 12.0 | 2.412", "15.0 | 62.4 | 380.1 | 15.0 | 2.477", "18.0 | 65.0 | 508.9 | 18.0 | 2.559", "21.0 | 64.5 | 639.9 | 21.0 | 2.652", "24.0 | 58.6 | 764.9 | 24.0 | 2.772"]}, "tests_of_stability_r2SCAN": {"columns": ["strain_percent", "lowest_phonon", "stiffness_of_the_softest_long_wave_GPa"], "rows": ["18.0 | 1.21 THz at q = (0, 0, 0.5) | 11.5"]}, "path_PBEsol_strain_percent_and_stress_GPa": "0.0 0.02; 1.2 7.75; 3.0 18.5; 6.0 34.2; 9.0 46.6; 12.0 56.0; 15.0 62.3; 18.0 65.2; 21.0 64.7; 24.0 56.2", "path_RPBE_strain_percent_and_stress_GPa": "0.0 -0.01; 1.2 7.0; 3.0 16.7; 6.0 30.8; 9.0 41.8; 12.0 49.8; 15.0 54.9; 18.0 56.7; 21.0 55.3", "at_the_highest_stress_r2SCAN": {"space_group": "Amm2 (38)", "stresses_xx_yy_zz_yz_xz_xy_GPa_tension_positive": [18.4, 10.1, 65.0, 0.0, 0.0, 0.0], "bonds_in_the_cell_with_their_lengths_unstrained_and_here_ang": ["2 Ta–N: 2.23 to 2.56", "4 Ta–N: 2.23 to 2.24"], "structure": {"cell_ang": [[-1.468, 0.0, 3.0], [2.936, 0.0, 0.0], [0.0, 2.885, 0.0]], "atoms_ang": ["Ta 0.000 0.000 0.057", "N 1.468 1.442 0.943"]}}, "run_times": ["r²SCAN relaxation of the crystal, in VASP (2 atoms): 229 s on 16 vCPUs (AMD EPYC).", "r²SCAN relaxations along the path, in VASP (2 atoms): 847 s on 16 vCPUs (AMD EPYC).", "r²SCAN single point at the peak, and a trial of moments, in VASP (2 atoms): 315 s on 16 vCPUs (AMD EPYC).", "r²SCAN phonons and stiffness of the unstrained crystal, in VASP (32 atoms): 5,324 s on 32 vCPUs (AMD EPYC).", "r²SCAN phonons and stiffness of the strained crystal, in VASP (32 atoms): 5,745 s on 32 vCPUs (AMD EPYC).", "PBEsol relaxation of the crystal, in VASP (2 atoms): 56 s on 16 vCPUs (AMD EPYC).", "PBEsol relaxations along the path, in VASP (2 atoms): 537 s on 16 vCPUs (AMD EPYC).", "RPBE relaxation of the crystal, in VASP (2 atoms): 53 s on 16 vCPUs (AMD EPYC).", "RPBE relaxations along the path, in VASP (2 atoms): 441 s on 16 vCPUs (Intel Xeon)."]}